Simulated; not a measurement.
{"formula": "K2RuTe3O12", "space_group": "R-3m", "property": "altermagnetism and spin splitting", "method": {"name": "r²SCAN", "program": "dft", "known_error": "Its classing of a given order agreed with a second analysis for all 137 antiferromagnets in our tests, so it is as sure as the calculated order and structure."}, "notes": ["In the calculated order, spins are opposed in all of the Ru–Ru pairs at 7.07 Å and in none at 7.22 Å. The real crystal's pattern can be another.", "The values leave out spin–orbit coupling.", "The remaining notes are on the crystal's structure and ground state.", "The magnetic orders were compared without spin–orbit coupling, which is strong on Ru, and can change which is lowest.", "r²SCAN can choose the wrong magnetic order, or give one to a crystal that really has none."], "caution": "The crystal's structure or ground state is in some doubt; see the notes after the results.", "structure": {"cell": {"a": 7.216, "c": 17.121}, "sites": [["K", "6c", 0, 0, 0.3699], ["Ru", "3a", 0, 0, 0], ["Te", "9d", 0.5, 0, 0.5], ["O", "18h", 0.1312, 0.8688, 0.1903], ["O", "18h", 0.1356, 0.8644, 0.9414]], "relaxed_in": "r²SCAN", "starting_structure": "a guess, made by putting other elements into another crystal's structure, and relaxing or resizing it with learned potentials"}, "values": {"is_altermagnet": false, "largest_spin_moment_within_a_sphere_μB": 1.14}, "ground_state": {"method": "r²SCAN", "program": "dft", "energy_above_hull_meV_per_atom": 0, "magnetic_order": "antiferromagnetic"}, "notes_on_the_results": {"notes": ["It isn't an altermagnet, since a translation takes one spin's atoms to the other's, which makes the two spins' bands the same at every k-point. None of the orders that were searched is one.", "The remaining notes are on the crystal's structure and ground state.", "Without a U, the gap in r²SCAN of a compound with moments on an open d shell can be several times too narrow."]}}